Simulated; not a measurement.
{"material": "Fm-3m K₂Se(111) on P2₁/m HfSe₃(001)", "family": "junctions of semiconductors and insulators", "design": {"substrate": "HfSe3", "film": "K2Se", "fit": 1}, "method": "One abrupt interface between two stoichiometric slabs in vacuum, at 0 K, with the film strained to the substrate. Indices are on the axes of each space group's standard setting. Each crystal was relaxed beforehand in r²SCAN+rVV10 in VASP. The learned potential PET-MAD ranked its faces and endings, and with D3 chose the arrangement, and but for magnetic metals and some other magnets set the film's thinning and inner displacements and each slab's far face, which DFT holds as they are. r²SCAN+rVV10 in our DFT code (PAW, 480 eV, dipole correction) relaxed up to 6 Å on each side of the interface, and the same atoms of each slab alone, for up to three pairs of endings. The values are those of the pair with the highest work of separation less the cost of its two cuts, which is the potential's less what the bare slabs gain in DFT. Band edges are those of the unstrained bulk crystals in HSE06, plus any spin–orbit shift from r²SCAN in VASP, lined up by the atoms' potentials in each slab's middle, and followed to the interface along any field there.", "check_against_measurements": {"summary": "The valence offsets were compared with published measurements on 103 pairs, whatever face was measured, and the conduction offsets on 40, many of them derived from measured gaps. They were 0.91 and 0.93 eV off (root mean square). Half of the valence offsets were within 0.38 eV, but 19 missed by over 1 eV, and the worst by 3.9 eV. Sorted afterwards, those with a face that is said to be made neutral by a partly filled plane, or with a warning of a field, did no better than predicting no change, and those with a gap of over 6 eV were about 1.2 eV off. The work and the dipole are unchecked. About a fifth of the library was added after this comparison: most of its magnets, ordered alloys and semimetals, every crystal of over 24 atoms, and those with Pr, Nd or a noble gas.", "properties": {"valence offset": {"bar": "missed, with a mean error in a change of 0.92 eV, against a bar of 0.35 and 1.76 for predicting no change", "least_change_taken_as_resolved": "0.95 eV"}, "conduction offset": {"bar": "missed, with a mean error in a change of 0.70 eV, against a bar of 0.35 and 1.42 for predicting no change", "least_change_taken_as_resolved": "0.95 eV"}}}, "known_limit": "Our DFT code often warns that a k-mesh, which is shifted off Γ, lacks the crystal's symmetry. For 107 bulk crystals with that warning, the HSE06 gaps were within 0.1 eV of VASP's. Its effect on the slabs is untested.", "warnings": ["Nothing tests how far the two crystals would react in time, or whether this interface could be grown. Other faces, endings or oxygen contents can give very different values."], "caution": "Some of these results are doubtful; see the notes after them.", "substrate": {"formula": "HfSe3", "space_group": "P2_1/m", "lattice_lengths_A": [5.377, 3.723, 9.495], "face": "(001)", "cells_in_the_ending": 1, "outer_planes_before_relaxing": "Se₂, Hf at 1.6 Å, Se at 2.6 Å", "on_the_relaxed_bare_face": "each element's outermost atom lies at a depth of 0.0 Å for Se and 1.6 Å for Hf", "hse06_gap_eV": 0.83, "r2scan_rvv10_gap_without_spin_orbit_coupling_eV": 0.45, "spin_orbit_coupling_included": true, "bare_ionisation_energy_eV": 5.64, "bare_electron_affinity_eV": 4.82}, "film": {"formula": "K2Se", "space_group": "Fm-3m", "lattice_lengths_A": [7.636, 7.636, 7.636], "face": "(111)", "cells_in_the_ending": 1, "outer_planes_before_relaxing": "K, Se at 1.1 Å, K at 2.2 Å", "on_the_relaxed_bare_face": "each element's outermost atom lies at a depth of 0.0 Å for K and 1.1 Å for Se", "note": "The lattice lengths are the unstrained crystal's, and the bare levels the strained film's.", "hse06_gap_eV": 2.96, "r2scan_rvv10_gap_without_spin_orbit_coupling_eV": 2.48, "spin_orbit_coupling_included": true, "bare_ionisation_energy_eV": 3.72, "bare_electron_affinity_eV": 0.76}, "fit": "4 cells of K₂Se(111) on 5 of HfSe₃(001), with [10-1] along [100], in 100.1 Å² and 180 atoms; the film is strained by −0.4% and −0.5% in the plane and +0.5% along its normal", "values": {"valence_offset_eV": 0.41, "conduction_offset_eV": 2.54, "work_of_separation_J_per_m2": 0.25, "shortest_distance_across_A": 3.38, "interface_dipole_eV": -1.51, "alignment": "staggered (type II), with the lower conduction edge in HfSe₃ and the higher valence edge in K₂Se"}, "standard_errors": {"valence_offset_eV": 0.2, "conduction_offset_eV": 0.2, "interface_dipole_eV": 0.2}, "definitions": {"valence_offset_eV": "The film's valence edge less the substrate's.", "conduction_offset_eV": "The film's conduction edge less the substrate's.", "work_of_separation_J_per_m2": "The energy to part the interface into two relaxed slabs, with the film still strained.", "shortest_distance_across_A": "The shortest distance between an atom of the substrate and one of the film.", "interface_dipole_eV": "How far joining raises the film's levels against the substrate's, from where a common vacuum level puts them.", "standard_errors": "Rough allowances for tied endings, a field in a slab, charge in r²SCAN's bands or a semimetal's gap on the k-mesh. They aren't statistical, and leave out the method's own error."}, "search": ["the learned potential PET-MAD, with D3's dispersion, relaxed 32 placings, and has a work of separation of 0.42 J/m² for this one", "HfSe₃ ends, before relaxing and in one cell of its face, in Se₂, Hf at 1.6 Å, Se at 2.6 Å", "K₂Se ends, before relaxing and in one cell of its face, in K, Se at 1.1 Å, K at 2.2 Å"], "other_endings": [], "bonding": "shortest distance across 3.38 Å (K–Se, the film's atom first); contacts within 1.17 times their covalent radii and 0.7 Å of both atoms' shortest: K–Se 10.0 per nm² at 3.38–3.69 Å", "structure": {"cell_A": [[0.0, 5.377, 0.0], [-18.615, 0.0, 0.0], [0.0, 0.0, 61.44]], "symbols": "Se Se Hf Se Se Hf Se Se Se Se Hf Se Se Hf Se Se Se Se Hf Se Se Hf Se Se Se Se Hf Se Se Hf Se Se Se Se Hf Se Se Hf Se Se Se Se Hf Se Se Hf Se Se Se Se Hf Se Se Hf Se Se Se Se Hf Se Se Hf Se Se Se Se Hf Se Se Hf Se Se Se Se Hf Se Se Hf Se Se Se Se Hf Se Se Hf Se Se Se Se Hf Se Se Hf Se Se Se Se Hf Se Se Hf Se Se Se Se Hf Se Se Hf Se Se Se Se Hf Se Se Hf Se Se K Se K K Se K K Se K K Se K K Se K K Se K K Se K K Se K K Se K K Se K K Se K K Se K K Se K K Se K K Se K K Se K K Se K K Se K K Se K K Se K", "substrate_atoms": 120, "positions_from_the_learned_potential_A": [[-13.96, 5.16, 6.72], [-13.97, 2.14, 6.74], [-12.1, 0.96, 8.34], [-12.1, 3.65, 9.33], [-13.96, 0.96, 10.31], [-13.96, 3.65, 11.29], [-12.1, 2.45, 12.89], [-12.1, 4.82, 12.92], [-13.96, 1.01, 16.13], [-13.96, 3.38, 16.17], [-12.1, 2.18, 17.76], [-12.1, 4.88, 18.74], [-13.96, 2.18, 19.73], [-13.96, 4.88, 20.71], [-12.1, 3.68, 22.31], [-12.1, 0.67, 22.34], [-13.96, 2.24, 25.55], [-13.96, 4.61, 25.58], [-12.1, 3.42, 27.18], [-12.11, 0.73, 28.18], [-13.95, 3.41, 29.14], [-14.01, 0.73, 30.16], [-12.11, 4.93, 31.78], [-12.11, 1.91, 31.76], [-10.24, 5.16, 6.72], [-10.24, 2.14, 6.74], [-8.38, 0.96, 8.34], [-8.38, 3.65, 9.33], [-10.24, 0.96, 10.31], [-10.24, 3.65, 11.29], [-8.38, 2.45, 12.89], [-8.38, 4.82, 12.92], [-10.24, 1.01, 16.13], [-10.24, 3.38, 16.17], [-8.38, 2.18, 17.76], [-8.38, 4.88, 18.74], [-10.24, 2.18, 19.73], [-10.24, 4.88, 20.71], [-8.38, 3.68, 22.31], [-8.38, 0.67, 22.34], [-10.24, 2.24, 25.55], [-10.24, 4.61, 25.58], [-8.38, 3.42, 27.18], [-8.36, 0.73, 28.19], [-10.24, 3.41, 29.16], [-10.24, 0.72, 30.13], [-8.38, 4.88, 31.74], [-8.38, 1.86, 31.84], [-6.51, 5.16, 6.72], [-6.52, 2.14, 6.74], [-4.66, 0.96, 8.34], [-4.65, 3.65, 9.33], [-6.52, 0.96, 10.31], [-6.52, 3.65, 11.29], [-4.65, 2.45, 12.89], [-4.65, 4.82, 12.92], [-6.52, 1.01, 16.13], [-6.52, 3.38, 16.17], [-4.65, 2.18, 17.76], [-4.65, 4.88, 18.74], [-6.52, 2.18, 19.73], [-6.52, 4.88, 20.71], [-4.65, 3.68, 22.31], [-4.65, 0.67, 22.34], [-6.52, 2.24, 25.55], [-6.52, 4.61, 25.58], [-4.65, 3.42, 27.18], [-4.66, 0.73, 28.16], [-6.53, 3.41, 29.14], [-6.47, 0.73, 30.17], [-4.64, 4.77, 31.7], [-4.64, 2.07, 31.69], [-2.79, 5.16, 6.72], [-2.8, 2.14, 6.74], [-0.93, 0.96, 8.34], [-0.93, 3.65, 9.33], [-2.79, 0.96, 10.31], [-2.79, 3.65, 11.29], [-0.93, 2.45, 12.89], [-0.93, 4.82, 12.92], [-2.79, 1.01, 16.13], [-2.79, 3.38, 16.17], [-0.93, 2.18, 17.76], [-0.93, 4.88, 18.74], [-2.79, 2.18, 19.73], [-2.79, 4.88, 20.71], [-0.93, 3.68, 22.31], [-0.93, 0.67, 22.34], [-2.79, 2.24, 25.55], [-2.79, 4.61, 25.58], [-0.93, 3.42, 27.18], [-0.93, 0.73, 28.19], [-2.78, 3.42, 29.13], [-2.83, 0.73, 30.15], [-0.93, 4.91, 31.72], [-0.92, 1.88, 31.76], [-17.68, 5.16, 6.72], [-17.69, 2.14, 6.74], [-15.83, 0.96, 8.34], [-15.82, 3.65, 9.33], [-17.69, 0.96, 10.31], [-17.68, 3.65, 11.29], [-15.82, 2.45, 12.89], [-15.82, 4.82, 12.92], [-17.68, 1.01, 16.13], [-17.68, 3.38, 16.17], [-15.82, 2.18, 17.76], [-15.82, 4.88, 18.74], [-17.68, 2.18, 19.73], [-17.68, 4.88, 20.71], [-15.82, 3.68, 22.31], [-15.82, 0.67, 22.34], [-17.68, 2.24, 25.55], [-17.68, 4.61, 25.58], [-15.82, 3.42, 27.18], [-15.82, 0.73, 28.15], [-17.69, 3.41, 29.13], [-17.64, 0.73, 30.14], [-15.83, 4.77, 31.68], [-15.83, 2.06, 31.68], [-1.04, 3.47, 54.72], [-18.1, 0.78, 53.64], [-2.59, 0.78, 52.5], [-18.1, 0.78, 50.31], [-2.59, 0.78, 49.2], [-1.04, 3.47, 48.09], [-2.59, 0.78, 45.88], [-1.04, 3.47, 44.77], [-18.1, 0.78, 43.66], [-1.04, 3.47, 41.45], [-18.1, 0.78, 40.34], [-2.59, 0.77, 39.19], [-18.09, 0.78, 36.94], [-2.61, 0.79, 36.0], [-1.07, 3.47, 34.77], [-15.0, 0.78, 54.72], [-13.45, 3.47, 53.64], [-16.55, 3.47, 52.5], [-13.45, 3.47, 50.31], [-16.55, 3.47, 49.2], [-15.0, 0.78, 48.09], [-16.55, 3.47, 45.88], [-15.0, 0.78, 44.77], [-13.45, 3.47, 43.66], [-15.0, 0.78, 41.45], [-13.45, 3.47, 40.34], [-16.54, 3.47, 39.17], [-13.42, 3.47, 36.91], [-16.54, 3.47, 35.97], [-14.95, 0.77, 34.66], [-10.35, 3.47, 54.72], [-8.79, 0.78, 53.64], [-11.9, 0.78, 52.5], [-8.8, 0.78, 50.31], [-11.9, 0.78, 49.2], [-10.35, 3.47, 48.09], [-11.9, 0.78, 45.88], [-10.35, 3.47, 44.77], [-8.8, 0.78, 43.66], [-10.35, 3.47, 41.45], [-8.8, 0.78, 40.34], [-11.89, 0.78, 39.16], [-8.8, 0.78, 36.92], [-11.86, 0.77, 35.92], [-10.32, 3.45, 34.52], [-5.7, 0.78, 54.72], [-4.14, 3.47, 53.64], [-7.24, 3.47, 52.5], [-4.14, 3.47, 50.31], [-7.25, 3.47, 49.2], [-5.69, 0.78, 48.09], [-7.25, 3.47, 45.88], [-5.69, 0.78, 44.77], [-4.14, 3.47, 43.66], [-5.69, 0.78, 41.45], [-4.14, 3.47, 40.34], [-7.25, 3.46, 39.16], [-4.18, 3.48, 36.92], [-7.27, 3.47, 35.93], [-5.75, 0.78, 34.61]], "relaxed_positions_A": [[-13.96, 5.16, 6.72], [-13.97, 2.14, 6.74], [-12.1, 0.96, 8.34], [-12.1, 3.65, 9.33], [-13.96, 0.96, 10.31], [-13.96, 3.65, 11.29], [-12.1, 2.45, 12.89], [-12.1, 4.82, 12.92], [-13.96, 1.01, 16.13], [-13.96, 3.38, 16.17], [-12.1, 2.18, 17.76], [-12.1, 4.88, 18.74], [-13.96, 2.18, 19.73], [-13.96, 4.88, 20.71], [-12.1, 3.68, 22.31], [-12.1, 0.67, 22.34], [-13.96, 2.24, 25.55], [-13.96, 4.61, 25.58], [-12.1, 3.42, 27.18], [-12.1, 0.73, 28.18], [-13.96, 3.42, 29.14], [-13.99, 0.73, 30.14], [-12.11, 4.93, 31.77], [-12.11, 1.91, 31.76], [-10.24, 5.16, 6.72], [-10.24, 2.14, 6.74], [-8.38, 0.96, 8.34], [-8.38, 3.65, 9.33], [-10.24, 0.96, 10.31], [-10.24, 3.65, 11.29], [-8.38, 2.45, 12.89], [-8.38, 4.82, 12.92], [-10.24, 1.01, 16.13], [-10.24, 3.38, 16.17], [-8.38, 2.18, 17.76], [-8.38, 4.88, 18.74], [-10.24, 2.18, 19.73], [-10.24, 4.88, 20.71], [-8.38, 3.68, 22.31], [-8.38, 0.67, 22.34], [-10.24, 2.24, 25.55], [-10.24, 4.61, 25.58], [-8.38, 3.42, 27.18], [-8.37, 0.73, 28.18], [-10.24, 3.41, 29.16], [-10.24, 0.73, 30.14], [-8.38, 4.9, 31.74], [-8.37, 1.9, 31.8], [-6.51, 5.16, 6.72], [-6.52, 2.14, 6.74], [-4.66, 0.96, 8.34], [-4.65, 3.65, 9.33], [-6.52, 0.96, 10.31], [-6.52, 3.65, 11.29], [-4.65, 2.45, 12.89], [-4.65, 4.82, 12.92], [-6.52, 1.01, 16.13], [-6.52, 3.38, 16.17], [-4.65, 2.18, 17.76], [-4.65, 4.88, 18.74], [-6.52, 2.18, 19.73], [-6.52, 4.88, 20.71], [-4.65, 3.68, 22.31], [-4.65, 0.67, 22.34], [-6.52, 2.24, 25.55], [-6.52, 4.61, 25.58], [-4.65, 3.42, 27.18], [-4.66, 0.73, 28.16], [-6.52, 3.41, 29.14], [-6.49, 0.73, 30.15], [-4.64, 4.85, 31.71], [-4.64, 1.99, 31.7], [-2.79, 5.16, 6.72], [-2.8, 2.14, 6.74], [-0.93, 0.96, 8.34], [-0.93, 3.65, 9.33], [-2.79, 0.96, 10.31], [-2.79, 3.65, 11.29], [-0.93, 2.45, 12.89], [-0.93, 4.82, 12.92], [-2.79, 1.01, 16.13], [-2.79, 3.38, 16.17], [-0.93, 2.18, 17.76], [-0.93, 4.88, 18.74], [-2.79, 2.18, 19.73], [-2.79, 4.88, 20.71], [-0.93, 3.68, 22.31], [-0.93, 0.67, 22.34], [-2.79, 2.24, 25.55], [-2.79, 4.61, 25.58], [-0.93, 3.42, 27.18], [-0.93, 0.73, 28.17], [-2.79, 3.42, 29.14], [-2.81, 0.73, 30.14], [-0.93, 4.91, 31.72], [-0.93, 1.9, 31.74], [-17.68, 5.16, 6.72], [-17.69, 2.14, 6.74], [-15.83, 0.96, 8.34], [-15.82, 3.65, 9.33], [-17.69, 0.96, 10.31], [-17.68, 3.65, 11.29], [-15.82, 2.45, 12.89], [-15.82, 4.82, 12.92], [-17.68, 1.01, 16.13], [-17.68, 3.38, 16.17], [-15.82, 2.18, 17.76], [-15.82, 4.88, 18.74], [-17.68, 2.18, 19.73], [-17.68, 4.88, 20.71], [-15.82, 3.68, 22.31], [-15.82, 0.67, 22.34], [-17.68, 2.24, 25.55], [-17.68, 4.61, 25.58], [-15.82, 3.42, 27.18], [-15.82, 0.73, 28.15], [-17.69, 3.42, 29.14], [-17.66, 0.73, 30.13], [-15.83, 4.84, 31.7], [-15.83, 2.0, 31.7], [-1.04, 3.47, 54.71], [-18.1, 0.78, 53.62], [-2.58, 0.78, 52.48], [-18.1, 0.78, 50.29], [-2.59, 0.78, 49.18], [-1.04, 3.46, 48.08], [-2.59, 0.78, 45.86], [-1.04, 3.46, 44.75], [-18.1, 0.78, 43.65], [-1.04, 3.46, 41.43], [-18.1, 0.78, 40.32], [-2.59, 0.77, 39.2], [-18.09, 0.78, 36.97], [-2.61, 0.78, 35.94], [-1.06, 3.46, 34.78], [-15.0, 0.78, 54.71], [-13.44, 3.47, 53.62], [-16.54, 3.47, 52.48], [-13.45, 3.46, 50.29], [-16.55, 3.46, 49.18], [-15.0, 0.78, 48.08], [-16.55, 3.46, 45.86], [-15.0, 0.78, 44.75], [-13.45, 3.46, 43.65], [-15.0, 0.78, 41.43], [-13.45, 3.46, 40.32], [-16.54, 3.46, 39.19], [-13.4, 3.46, 36.96], [-16.53, 3.46, 35.93], [-14.94, 0.77, 34.72], [-10.35, 3.47, 54.71], [-8.79, 0.78, 53.62], [-11.89, 0.78, 52.48], [-8.79, 0.78, 50.29], [-11.89, 0.78, 49.18], [-10.34, 3.46, 48.08], [-11.89, 0.78, 45.86], [-10.34, 3.46, 44.75], [-8.79, 0.78, 43.65], [-10.34, 3.46, 41.43], [-8.79, 0.78, 40.32], [-11.89, 0.77, 39.18], [-8.8, 0.78, 36.96], [-11.85, 0.77, 35.88], [-10.31, 3.45, 34.53], [-5.69, 0.78, 54.71], [-4.14, 3.47, 53.62], [-7.24, 3.47, 52.48], [-4.14, 3.46, 50.29], [-7.24, 3.46, 49.18], [-5.69, 0.78, 48.08], [-7.24, 3.46, 45.86], [-5.69, 0.78, 44.75], [-4.14, 3.46, 43.65], [-5.69, 0.78, 41.43], [-4.14, 3.46, 40.32], [-7.25, 3.46, 39.18], [-4.17, 3.47, 36.96], [-7.27, 3.47, 35.91], [-5.76, 0.78, 34.67]], "largest_force_eV_per_A": 0.074}, "notes_on_the_results": {"warnings": ["In r²SCAN's narrower gaps the two crystals' bands overlap, so charge that passes between them may make the offsets too small."]}, "run_times": ["structure search with the learned potential PET-MAD and D3 (180 atoms): 139 s on 16 vCPUs (Intel Xeon).", "r²SCAN+rVV10 potentials and edges of a bulk crystal in our DFT code, 2 runs (3 to 8 atoms): 5 to 6 s each on 16 vCPUs (AMD EPYC).", "HSE06 band edges of a bulk crystal in our DFT code, 2 runs (3 to 8 atoms): 11 to 15 s each on 16 vCPUs (AMD EPYC).", "r²SCAN+rVV10 relaxation of a slab in our DFT code, 3 runs (60 to 180 atoms): 68 to 4,960 s each on 16 vCPUs (Intel Xeon).", "r²SCAN+rVV10 single point of a slab in our DFT code, 3 runs (60 to 180 atoms): 70 to 1,483 s each on 16 vCPUs (Intel Xeon)."]}